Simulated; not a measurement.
{"material": "F-43m CuBr(110) on I-42d CuInS₂(110)", "family": "junctions of semiconductors and insulators", "design": {"substrate": "CuInS2", "film": "CuBr", "fit": 1}, "method": "One abrupt interface between two stoichiometric slabs in vacuum, at 0 K, with the film strained to the substrate. Indices are on the axes of each space group's standard setting. Each crystal was relaxed beforehand in r²SCAN+rVV10 in VASP. The learned potential PET-MAD ranked its faces and endings, and with D3 chose the arrangement, and but for magnetic metals and some other magnets set the film's thinning and inner displacements and each slab's far face, which DFT holds as they are. r²SCAN+rVV10 in our DFT code (PAW, 480 eV, dipole correction) relaxed up to 6 Å on each side of the interface, and the same atoms of each slab alone, for up to three pairs of endings. The values are those of the pair with the highest work of separation less the cost of its two cuts, which is the potential's less what the bare slabs gain in DFT. Band edges are those of the unstrained bulk crystals in HSE06, plus any spin–orbit shift from r²SCAN in VASP, lined up by the atoms' potentials in each slab's middle, and followed to the interface along any field there.", "check_against_measurements": {"summary": "The valence offsets were compared with published measurements on 103 pairs, whatever face was measured, and the conduction offsets on 40, many of them derived from measured gaps. They were 0.91 and 0.93 eV off (root mean square). Half of the valence offsets were within 0.38 eV, but 19 missed by over 1 eV, and the worst by 3.9 eV. Sorted afterwards, those with a face that is said to be made neutral by a partly filled plane, or with a warning of a field, did no better than predicting no change, and those with a gap of over 6 eV were about 1.2 eV off. The work and the dipole are unchecked. About a fifth of the library was added after this comparison: most of its magnets, ordered alloys and semimetals, every crystal of over 24 atoms, and those with Pr, Nd or a noble gas.", "properties": {"valence offset": {"bar": "missed, with a mean error in a change of 0.92 eV, against a bar of 0.35 and 1.76 for predicting no change", "least_change_taken_as_resolved": "0.95 eV"}, "conduction offset": {"bar": "missed, with a mean error in a change of 0.70 eV, against a bar of 0.35 and 1.42 for predicting no change", "least_change_taken_as_resolved": "0.95 eV"}}}, "known_limit": "Our DFT code often warns that a k-mesh, which is shifted off Γ, lacks the crystal's symmetry. For 107 bulk crystals with that warning, the HSE06 gaps were within 0.1 eV of VASP's. Its effect on the slabs is untested.", "warnings": ["Nothing tests how far the two crystals would react in time, or whether this interface could be grown. Other faces, endings or oxygen contents can give very different values."], "caution": "Some of these results are doubtful; see the notes after them.", "substrate": {"formula": "CuInS2", "space_group": "I-42d", "lattice_lengths_A": [5.497, 5.497, 11.102], "face": "(110)", "cells_in_the_ending": 1, "outer_planes_before_relaxing": "CuInS₂, CuInS₂ at 2.1 Å", "on_the_relaxed_bare_face": "each element's outermost atom lies at a depth of 0.0 Å for S, 0.7 Å for In and 0.8 Å for Cu", "hse06_gap_eV": 1.19, "r2scan_rvv10_gap_without_spin_orbit_coupling_eV": 0.36, "spin_orbit_coupling_included": true, "bare_ionisation_energy_eV": 5.83, "bare_electron_affinity_eV": 4.65}, "film": {"formula": "CuBr", "space_group": "F-43m", "lattice_lengths_A": [5.624, 5.624, 5.624], "face": "(110)", "cells_in_the_ending": 1, "outer_planes_before_relaxing": "CuBr, CuBr at 2.0 Å", "on_the_relaxed_bare_face": "each element's outermost atom lies at a depth of 0.0 Å for Br and 1.3 Å for Cu", "note": "The lattice lengths are the unstrained crystal's, and the bare levels the strained film's.", "hse06_gap_eV": 2.19, "r2scan_rvv10_gap_without_spin_orbit_coupling_eV": 0.88, "spin_orbit_coupling_included": true, "bare_ionisation_energy_eV": 5.88, "bare_electron_affinity_eV": 3.69}, "fit": "2 cells of CuBr(110) on 1 of CuInS₂(110), with [1-12] along [1-11], in 43.2 Å² and 96 atoms; the film is strained by −1.3% and −2.2% in the plane and +2.0% along its normal", "values": {"valence_offset_eV": -0.49, "conduction_offset_eV": 0.51, "work_of_separation_J_per_m2": 0.8, "shortest_distance_across_A": 2.17, "interface_dipole_eV": -0.44, "alignment": "straddling (type I), with the lower conduction edge in CuInS₂ and the higher valence edge in CuInS₂"}, "standard_errors": {}, "definitions": {"valence_offset_eV": "The film's valence edge less the substrate's.", "conduction_offset_eV": "The film's conduction edge less the substrate's.", "work_of_separation_J_per_m2": "The energy to part the interface into two relaxed slabs, with the film still strained.", "shortest_distance_across_A": "The shortest distance between an atom of the substrate and one of the film.", "interface_dipole_eV": "How far joining raises the film's levels against the substrate's, from where a common vacuum level puts them."}, "search": ["the learned potential PET-MAD, with D3's dispersion, relaxed 32 placings, and has a work of separation of 0.83 J/m² for this one", "CuInS₂ ends, before relaxing and in one cell of its face, in CuInS₂, CuInS₂ at 2.1 Å", "CuBr ends, before relaxing and in one cell of its face, in CuBr, CuBr at 2.0 Å"], "other_endings": [], "bonding": "shortest distance across 2.17 Å (Cu–S, the film's atom first); contacts within 1.17 times their covalent radii and 0.7 Å of both atoms' shortest: Cu–S 4.6 per nm² at 2.17–2.18 Å, Br–In 2.3 per nm² at 2.67 Å, Br–Cu 2.3 per nm² at 2.69 Å", "structure": {"cell_A": [[6.777, 0.0, 0.0], [-2.318, 6.368, 0.0], [0.0, 0.0, 60.48]], "symbols": "S Cu In S S Cu In S S Cu In S S Cu In S S Cu In S S Cu In S S Cu In S S Cu In S S Cu In S S Cu In S S Cu In S S Cu In S Cu Br Cu Br Cu Br Cu Br Cu Br Cu Br Cu Br Cu Br Cu Br Cu Br Cu Br Cu Br Cu Br Cu Br Cu Br Cu Br Cu Br Cu Br Cu Br Cu Br Cu Br Cu Br Cu Br Cu Br", "substrate_atoms": 48, "positions_from_the_learned_potential_A": [[5.7, 0.84, 7.37], [-0.85, 2.98, 8.05], [1.35, 6.0, 7.98], [1.05, 3.77, 7.25], [4.34, 3.92, 9.32], [2.06, 3.31, 9.23], [0.07, 0.03, 9.4], [2.33, 0.98, 9.54], [1.14, 4.06, 11.22], [1.09, 6.37, 11.33], [5.59, 3.18, 11.33], [5.59, 0.7, 11.46], [2.19, 0.7, 13.17], [0.0, 0.0, 13.28], [2.23, 3.18, 13.28], [4.55, 4.07, 13.4], [5.7, 0.89, 15.11], [-1.16, 3.18, 15.23], [3.39, -0.0, 15.23], [1.03, 3.89, 15.34], [4.42, 3.89, 17.06], [2.23, 3.18, 17.17], [0.0, 0.0, 17.17], [2.32, 0.89, 17.28], [1.16, 4.07, 19.0], [3.39, -0.0, 19.11], [-1.16, 3.18, 19.11], [5.58, 0.7, 19.23], [2.19, 0.7, 20.94], [0.0, 0.0, 21.06], [2.23, 3.18, 21.06], [4.55, 4.07, 21.17], [5.7, 0.89, 22.89], [-1.16, 3.18, 23.0], [3.39, -0.0, 23.0], [1.03, 3.89, 23.11], [4.41, 3.89, 24.82], [2.22, 3.17, 24.95], [-2.32, 6.37, 24.94], [2.31, 0.88, 25.05], [1.16, 4.07, 26.77], [1.01, 6.36, 26.92], [-1.15, 3.18, 26.86], [5.52, 0.71, 26.96], [2.23, 0.61, 28.79], [-2.2, 6.3, 28.55], [2.27, 3.03, 28.74], [4.52, 4.07, 28.9], [-1.85, 6.02, 51.92], [2.08, 0.89, 53.23], [5.16, 3.48, 51.12], [5.4, 0.94, 51.0], [4.44, 6.34, 49.32], [2.23, 0.77, 48.87], [-1.08, 3.08, 47.01], [5.77, 0.66, 47.02], [-2.23, 6.26, 44.98], [2.39, 0.66, 44.99], [-1.08, 3.08, 42.96], [5.77, 0.66, 42.96], [-2.23, 6.26, 40.93], [2.39, 0.66, 40.93], [-1.08, 3.08, 38.9], [5.77, 0.66, 38.9], [-2.23, 6.26, 36.87], [2.39, 0.66, 36.87], [5.47, 3.02, 34.76], [5.82, 0.63, 34.84], [-2.28, 6.33, 32.72], [2.33, 0.72, 32.73], [5.59, 3.15, 30.58], [5.7, 0.73, 30.77], [2.7, 2.83, 51.92], [4.31, 4.08, 53.23], [2.93, 0.3, 51.12], [0.86, 4.12, 51.0], [2.21, 3.16, 49.32], [4.46, 3.96, 48.87], [1.15, 6.26, 47.01], [1.23, 3.84, 47.02], [2.31, 3.08, 44.98], [4.61, 3.84, 44.99], [1.15, 6.26, 42.96], [1.23, 3.84, 42.96], [2.31, 3.08, 40.93], [4.61, 3.84, 40.93], [1.15, 6.26, 38.9], [1.23, 3.84, 38.9], [2.31, 3.08, 36.87], [4.61, 3.84, 36.87], [3.45, 0.15, 34.75], [1.08, 3.95, 34.92], [2.93, 2.65, 34.12], [4.55, 3.89, 32.74], [3.39, 0.02, 30.55], [1.13, 3.93, 30.95]], "relaxed_positions_A": [[5.7, 0.84, 7.37], [-0.85, 2.98, 8.05], [1.35, 6.0, 7.98], [1.05, 3.77, 7.25], [4.34, 3.92, 9.32], [2.06, 3.31, 9.23], [0.07, 0.03, 9.4], [2.33, 0.98, 9.54], [1.14, 4.06, 11.22], [1.09, 6.37, 11.33], [5.59, 3.18, 11.33], [5.59, 0.7, 11.46], [2.19, 0.7, 13.17], [0.0, 0.0, 13.28], [2.23, 3.18, 13.28], [4.55, 4.07, 13.4], [5.7, 0.89, 15.11], [-1.16, 3.18, 15.23], [3.39, 0.0, 15.23], [1.03, 3.89, 15.34], [4.42, 3.89, 17.06], [2.23, 3.18, 17.17], [0.0, 0.0, 17.17], [2.32, 0.89, 17.28], [1.16, 4.07, 19.0], [3.39, 0.0, 19.11], [-1.16, 3.18, 19.11], [5.58, 0.7, 19.23], [2.19, 0.7, 20.94], [0.0, 0.0, 21.06], [2.23, 3.18, 21.06], [4.55, 4.07, 21.17], [5.7, 0.89, 22.89], [-1.16, 3.18, 23.0], [3.39, 0.0, 23.0], [1.03, 3.89, 23.11], [4.41, 3.89, 24.82], [2.22, 3.18, 24.94], [-2.32, 6.36, 24.94], [2.31, 0.88, 25.06], [1.16, 4.08, 26.78], [1.02, 6.36, 26.91], [-1.14, 3.18, 26.86], [5.53, 0.7, 26.97], [2.23, 0.61, 28.8], [-2.19, 6.3, 28.54], [2.27, 3.02, 28.73], [4.51, 4.07, 28.9], [-1.84, 6.02, 51.95], [2.09, 0.89, 53.26], [5.17, 3.48, 51.15], [5.42, 0.94, 51.03], [4.45, 6.34, 49.35], [2.24, 0.77, 48.9], [-1.06, 3.08, 47.04], [5.79, 0.66, 47.05], [-2.22, 6.26, 45.01], [2.4, 0.66, 45.02], [-1.06, 3.08, 42.99], [5.79, 0.66, 42.99], [-2.22, 6.26, 40.96], [2.4, 0.66, 40.96], [-1.06, 3.08, 38.93], [5.79, 0.66, 38.93], [-2.22, 6.26, 36.9], [2.4, 0.66, 36.9], [5.45, 3.02, 34.76], [5.83, 0.63, 34.87], [-2.27, 6.32, 32.74], [2.34, 0.72, 32.75], [5.62, 3.16, 30.55], [5.69, 0.74, 30.8], [2.71, 2.83, 51.95], [4.32, 4.08, 53.26], [2.94, 0.3, 51.15], [0.87, 4.12, 51.03], [2.22, 3.16, 49.35], [4.47, 3.96, 48.9], [1.17, 6.26, 47.04], [1.24, 3.84, 47.05], [2.32, 3.08, 45.01], [4.63, 3.84, 45.02], [1.17, 6.26, 42.99], [1.24, 3.84, 42.99], [2.32, 3.08, 40.96], [4.63, 3.84, 40.96], [1.17, 6.26, 38.93], [1.24, 3.84, 38.93], [2.32, 3.08, 36.9], [4.63, 3.84, 36.9], [3.45, 0.17, 34.76], [1.08, 3.96, 34.96], [2.93, 2.66, 34.12], [4.55, 3.89, 32.75], [3.39, -0.01, 30.52], [1.15, 3.92, 30.99]], "largest_force_eV_per_A": 0.035}, "notes_on_the_results": {"warnings": ["The joined cell has rearranged, moving an atom of Cu in CuBr by 1.5 Å, and another search could end elsewhere.", "Alone, the slab of CuBr has rearranged, moving an atom of Cu by 1.3 Å. Its bare levels are that slab's, and the work is measured against it."]}, "run_times": ["structure search with the learned potential PET-MAD and D3 (96 atoms): 178 s on 16 vCPUs (AMD EPYC).", "r²SCAN+rVV10 potentials and edges of a bulk crystal in our DFT code, 2 runs (2 to 8 atoms): 5 to 6 s each on 16 vCPUs (AMD EPYC).", "HSE06 band edges of a bulk crystal in our DFT code, 2 runs (2 to 8 atoms): 6 to 9 s each on 16 vCPUs (AMD EPYC).", "r²SCAN+rVV10 relaxation of a slab in our DFT code, 3 runs (48 to 96 atoms): 34 to 253 s each on 16 vCPUs (AMD EPYC).", "r²SCAN+rVV10 single point of a slab in our DFT code, 3 runs (48 to 96 atoms): 41 to 135 s each on 16 vCPUs (AMD EPYC)."]}